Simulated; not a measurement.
{"subject": "Diffusion of Pd along the coincidence interface of Cu(111) with β-Si3N4(0001)", "series": ["Solutes and the host's own atoms diffusing along the coincidence interface of Cu(111) with β-Si3N4(0001), in which the moving element changes", "Diffusion of Pd along interfaces of Cu (fcc), in which the liner or cap changes"], "method": "Plane-wave PAW r²SCAN, at a cutoff of 510 eV, with no spin–orbit coupling, zero-point energy, tunnelling or entropy. The periodic cell has 116 sites and one defect, 7.6 Å from its images. Its size is fixed, as are the atoms at its second interface, 14.0 Å away through the Cu and 11.9 Å on the other side. The perfect crystal's cell has 108 sites, and meshes that are about as dense. A learned potential proposed the defect's forms and the hops between them, some of several atoms at once, from 4.5 Å into the Cu, where heights are negative, to 1.0 Å beyond the interface. The guest wasn't tried on the sites of the Si3N4 or inside that, where it may lie lower. An optimiser of ours then relaxed on r²SCAN's forces the forms that might be lowest, and the forms and saddles of the lowest routes, aiming at 0.03 eV/Å, on 6 k-points and with a Gaussian smearing of 0.25 eV. Those runs had no spin. It passed by those of the host's hops that the potential, corrected by the case's DFT results, put about 0.3 eV or more under their route's top. For some lesser hop it found only a path that stays under the route's top, and no saddle. Hops in which atoms pass from site to site in a ring round the cell were left out. Each relaxed hop was traced from end to end, in steps that move no atom by more than about 1 Å, so a short one may have no points but its ends and its top. No frequencies were calculated. Each energy is a single point on 42 k-points, with a search for lower electronic states, extrapolated from a smearing of 0.15 eV. There the program solves a few k-points and interpolates to the rest, and the search's trials take a coarser mesh. The other methods are such single points on r²SCAN's deciding structures, on 42 k-points, scaled to their own volume of Cu: PBEsol (480 eV, lengths × 0.9964) and RPBE (480 eV, lengths × 1.0269). Lengths, charges and moments are r²SCAN's. A route is a chain of hops that carries Pd on without end, at least partly along the named direction, and its migration barrier is its highest point over that defect's lowest form. A guest and its vacancy or extra atom travel together, within about half the cell's width, so routes on which they part are left out. Each activation energy counts from the lowest state in its own cell, so where the interface binds the mover it can have a higher one than the crystal and still carry more. An activation energy adds the cost of forming that defect from the lowest state of Pd in the same cell, with the host's atoms taken from or given to the perfect crystal.", "known_errors": "In random cases without a gap, a second search, twice as hard and on another potential, changed the easiest direction's value by 0.03 eV on average (2% of the mean value), and by over 0.1 eV in 4 of 32, and the other direction's by 0.02 eV on average (1% of the mean value), and by over 0.1 eV in 3 of 32. In tests, mostly of metals' grain boundaries, a new search in a cell of about twice the area changed the easiest direction's value by 0.15 eV on average (8% of the mean value), and by over 0.1 eV in 7 of 12, and the other direction's by 0.13 eV on average (6% of the mean value), and by over 0.1 eV in 3 of 11. One ordered boundary or interface at 0 K isn't a real one, which is more disordered and has many routes.", "lab_check": "This sort missed its lab check, of activation energies along wires' interfaces. Differences between liners or caps were off by 0.39 eV, or 128% of their measured size. Real liners and caps are often amorphous, and ours are crystals.", "clean_interface": {"method": "r²SCAN", "surface_cells_of_wire_and_partner": [9, 1], "angle_between_their_shortest_lattice_vectors_deg": 0.0, "wire_strain_percent": 0, "partner_principal_strains_percent": [-0.3, -0.3], "wire_thickness_A": 14.0, "partner_thickness_A": 11.8, "wire_atoms_in_a_full_layer": 9, "wire_atoms_added_at_the_interface": -3, "wires_outer_layers": [{"atoms": 6, "spacing_from_the_partners_first_layer_A": 1.36}], "pairs_across_the_interface": {"Cu-N": {"shortest_A": 2.0, "within_2.44_A": {"pairs_per_nm2": 12.0, "mean_A": 2.01}}, "Cu-Si": {"shortest_A": 2.43, "within_2.92_A": {"pairs_per_nm2": 12.0, "mean_A": 2.51}}}, "work_of_parting_one_layer_within_the_wire_J_m2": 2.68, "found_by": "learned potentials' searches over translations and the number of the wire's atoms, with the lowest forms relaxed in r²SCAN. The orientation and termination were chosen, and the interface was kept sharp."}, "doubts": ["Some of these results are doubtful; see the notes after them."], "in_the_perfect_crystal": [{"defect": "Pd on a site", "searched": {"PET-MAD": {"starts": 5, "forms": 1}, "r²SCAN": {"forms": 1}}, "forms": [{"form": "A", "Pd": {"neighbours_A": {"Cu": [2.57, 2.57, 2.57, 2.57, 2.57, 2.57, 2.57, 2.57, 2.57, 2.57, 2.57, 2.58]}, "next_atom_beyond_those_A": 3.57, "Voronoi_volume_A3": 12.0, "from_the_nearest_Cu_site_A": 0.0, "Bader_charge_e": -0.41}, "over_the_lowest_form_eV": {"r²SCAN": 0.0}}], "lowest_form_over_the_lowest_state_of_Pd_here_eV": {"r²SCAN": 0.0, "PBEsol": 0.0, "RPBE": 0.0}}, {"defect": "Pd in place of Cu, with one Cu vacancy", "searched": {"PET-MAD": {"starts": 20, "forms": 6, "paths": 8}, "r²SCAN": {"forms": 6, "paths": 2}}, "forms": [{"form": "A", "Pd": {"neighbours_A": {"Cu": [2.53, 2.54, 2.54, 2.54, 2.56, 2.56, 2.59, 2.6, 2.6, 2.6, 2.62]}, "next_atom_beyond_those_A": 3.48, "Voronoi_volume_A3": 13.0, "from_the_nearest_Cu_site_A": 0.08, "Bader_charge_e": -0.4}, "emptiest_Cu_site_before_it_was_emptied": {"neighbours_A": {"Cu": [2.53, 2.53, 2.53, 2.53, 2.53, 2.53, 2.53, 2.53, 2.53, 2.53, 2.53, 2.53]}, "next_atom_beyond_those_A": 3.58, "Voronoi_volume_A3": 11.4}, "nearest_atom_to_that_site_now_A": 2.44, "Pd_to_that_A": 2.44, "over_the_lowest_form_eV": {"r²SCAN": 0.0}}, {"form": "B", "Pd": {"neighbours_A": {"Cu": [2.57, 2.57, 2.57, 2.57, 2.57, 2.57, 2.57, 2.58, 2.58, 2.58, 2.58, 2.58]}, "next_atom_beyond_those_A": 3.57, "Voronoi_volume_A3": 12.1, "from_the_nearest_Cu_site_A": 0.01, "Bader_charge_e": -0.41}, "emptiest_Cu_site_before_it_was_emptied": {"neighbours_A": {"Cu": [2.53, 2.53, 2.53, 2.53, 2.53, 2.53, 2.53, 2.53, 2.53, 2.53, 2.53, 2.53]}, "next_atom_beyond_those_A": 3.58, "Voronoi_volume_A3": 11.4}, "nearest_atom_to_that_site_now_A": 2.48, "Pd_to_that_A": 6.68, "over_the_lowest_form_eV": {"r²SCAN": 0.02}}, {"form": "C", "Pd": {"neighbours_A": {"Cu": [2.56, 2.56, 2.56, 2.56, 2.57, 2.57, 2.57, 2.57, 2.57, 2.57, 2.57, 2.57]}, "next_atom_beyond_those_A": 3.57, "Voronoi_volume_A3": 12.0, "from_the_nearest_Cu_site_A": 0.01, "Bader_charge_e": -0.43}, "emptiest_Cu_site_before_it_was_emptied": {"neighbours_A": {"Cu": [2.53, 2.53, 2.53, 2.53, 2.53, 2.53, 2.53, 2.53, 2.53, 2.53, 2.53, 2.53]}, "next_atom_beyond_those_A": 3.58, "Voronoi_volume_A3": 11.4}, "nearest_atom_to_that_site_now_A": 2.5, "Pd_to_that_A": 3.57, "over_the_lowest_form_eV": {"r²SCAN": 0.04}}], "lowest_form_over_the_lowest_state_of_Pd_here_eV": {"r²SCAN": 1.12, "PBEsol": 1.23, "RPBE": 0.98}, "main_hops": [{"hop": 1, "between_forms": ["A", "A"], "atoms_that_move_A": [["Pd", 2.36]], "Pd_at_the_top": {"neighbours_A": {"Cu": [2.42, 2.42, 2.42, 2.42, 2.74, 2.74, 2.74, 2.74]}, "next_atom_beyond_those_A": 3.29, "Voronoi_volume_A3": 15.0, "Bader_charge_e": -0.29}, "top_over_its_two_ends_eV": {"r²SCAN": [0.95, 0.95]}, "top_over_the_lowest_form_eV": {"r²SCAN": 0.95}}], "lowest_route_in_any_direction": {"hops_in_a_repeat": 5, "repeat_A": 2.53, "highest_hop": 1, "migration_barrier_eV": {"r²SCAN": 0.95, "PBEsol": 0.98, "RPBE": 0.84}}}, {"defect": "Pd as an interstitial, or on a site beside an interstitial Cu atom", "not_calculated": "The learned potential put this defect's forms, and any routes that it found, over 1 eV above another's."}], "at_the_interface": [{"defect": "Pd on a site", "searched": {"PET-MAD": {"starts": 21, "forms": 5}, "r²SCAN": {"forms": 4}}, "forms": [{"form": "A", "Pd": {"height_A": -2.64, "neighbours_A": {"Cu": [2.47, 2.53, 2.53, 2.57, 2.57, 2.6, 2.61, 2.62, 2.62, 2.62, 2.62]}, "next_atom_beyond_those_A": 3.41, "Voronoi_volume_A3": 13.0, "from_the_nearest_Cu_site_A": 0.1, "Bader_charge_e": -0.4}, "over_the_lowest_form_eV": {"r²SCAN": 0.0}}, {"form": "B", "Pd": {"height_A": -0.72, "neighbours_A": {"N": [2.17], "Si": [2.36], "Cu": [2.46, 2.53, 2.54, 2.55, 2.58, 2.65, 2.66]}, "next_atom_beyond_those_A": 3.07, "Voronoi_volume_A3": 12.9, "from_the_nearest_Cu_site_A": 0.1, "Bader_charge_e": -0.43}, "over_the_lowest_form_eV": {"r²SCAN": 0.06}}], "lowest_form_over_the_lowest_state_of_Pd_here_eV": {"r²SCAN": 0.0, "PBEsol": 0.0, "RPBE": 0.0}}, {"defect": "Pd in place of Cu, with one Cu vacancy", "searched": {"PET-MAD": {"starts": 102, "forms": 68, "paths": 165}, "r²SCAN": {"forms": 18, "paths": 7}}, "forms": [{"form": "A", "Pd": {"height_A": -2.59, "neighbours_A": {"Cu": [2.47, 2.53, 2.54, 2.57, 2.58, 2.62, 2.63, 2.63, 2.64, 2.65, 2.65]}, "next_atom_beyond_those_A": 3.36, "Voronoi_volume_A3": 13.1, "from_the_nearest_Cu_site_A": 0.15, "Bader_charge_e": -0.39}, "emptiest_Cu_site_before_it_was_emptied": {"height_A": -0.68, "neighbours_A": {"N": [2.01]}, "next_atom_beyond_those_A": 2.46, "Voronoi_volume_A3": 12.8}, "nearest_atom_to_that_site_now_A": 2.09, "Pd_to_that_A": 4.35, "over_the_lowest_form_eV": {"r²SCAN": 0.0}}, {"form": "B", "Pd": {"height_A": -0.75, "neighbours_A": {"N": [2.15], "Si": [2.33], "Cu": [2.45, 2.49, 2.58, 2.66, 2.71, 2.76]}, "next_atom_beyond_those_A": 3.12, "Voronoi_volume_A3": 14.6, "from_the_nearest_Cu_site_A": 0.23, "Bader_charge_e": -0.47}, "emptiest_Cu_site_before_it_was_emptied": {"height_A": -0.68, "neighbours_A": {"N": [2.01]}, "next_atom_beyond_those_A": 2.46, "Voronoi_volume_A3": 12.8}, "nearest_atom_to_that_site_now_A": 2.12, "Pd_to_that_A": 2.26, "over_the_lowest_form_eV": {"r²SCAN": 0.04}}, {"form": "C", "Pd": {"height_A": -2.63, "neighbours_A": {"Cu": [2.44, 2.52, 2.53, 2.58, 2.58, 2.6, 2.61, 2.61, 2.62, 2.62, 2.62]}, "next_atom_beyond_those_A": 3.44, "Voronoi_volume_A3": 12.8, "from_the_nearest_Cu_site_A": 0.11, "Bader_charge_e": -0.42}, "emptiest_Cu_site_before_it_was_emptied": {"height_A": -0.68, "neighbours_A": {"N": [2.01]}, "next_atom_beyond_those_A": 2.46, "Voronoi_volume_A3": 12.8}, "nearest_atom_to_that_site_now_A": 2.09, "Pd_to_that_A": 3.42, "over_the_lowest_form_eV": {"r²SCAN": 0.07}}, {"form": "D", "Pd": {"height_A": -2.62, "neighbours_A": {"Cu": [2.45, 2.53, 2.56, 2.58, 2.59, 2.6, 2.6, 2.61, 2.61, 2.62]}, "next_atom_beyond_those_A": 3.38, "Voronoi_volume_A3": 13.8, "from_the_nearest_Cu_site_A": 0.14, "Bader_charge_e": -0.38}, "emptiest_Cu_site_before_it_was_emptied": {"height_A": -2.68, "neighbours_A": {"Cu": [2.41, 2.51, 2.51, 2.53, 2.54, 2.55, 2.55, 2.56, 2.56, 2.56, 2.56]}, "next_atom_beyond_those_A": 3.48, "Voronoi_volume_A3": 12.3}, "nearest_atom_to_that_site_now_A": 2.32, "Pd_to_that_A": 2.66, "over_the_lowest_form_eV": {"r²SCAN": 0.42}}, {"form": "E", "Pd": {"height_A": -2.65, "neighbours_A": {"Cu": [2.46, 2.54, 2.55, 2.57, 2.58, 2.58, 2.58, 2.59, 2.61, 2.62]}, "next_atom_beyond_those_A": 3.42, "Voronoi_volume_A3": 13.7, "from_the_nearest_Cu_site_A": 0.07, "Bader_charge_e": -0.39}, "emptiest_Cu_site_before_it_was_emptied": {"height_A": -2.68, "neighbours_A": {"Cu": [2.41, 2.51, 2.51, 2.53, 2.54, 2.55, 2.55, 2.56, 2.56, 2.56, 2.56]}, "next_atom_beyond_those_A": 3.48, "Voronoi_volume_A3": 12.3}, "nearest_atom_to_that_site_now_A": 2.34, "Pd_to_that_A": 2.62, "over_the_lowest_form_eV": {"r²SCAN": 0.46}}], "lowest_form_over_the_lowest_state_of_Pd_here_eV": {"r²SCAN": 0.72, "PBEsol": 0.82, "RPBE": 0.59}, "main_hops": [{"hop": 1, "between_forms": ["D", "E"], "atoms_that_move_A": [["Pd", 2.72]], "Pd_at_the_top": {"height_A": -2.78, "neighbours_A": {"Cu": [2.37, 2.45, 2.51, 2.57, 2.64, 2.69, 2.75, 2.77]}, "next_atom_beyond_those_A": 3.11, "Voronoi_volume_A3": 14.9, "Bader_charge_e": -0.33}, "top_over_its_two_ends_eV": {"r²SCAN": [0.74, 0.7]}, "top_over_the_lowest_form_eV": {"r²SCAN": 1.15}}], "lowest_route_along_[-101]": {"hops_in_a_repeat": 14, "repeat_A": {"[-101]": 7.59, "[1-21]": 0.0}, "highest_hop": 1, "migration_barrier_eV": {"r²SCAN": 1.15, "PBEsol": 1.15, "RPBE": 1.06}}, "lowest_route_along_[1-21]": {"hops_in_a_repeat": 14, "repeat_A": {"[-101]": 3.79, "[1-21]": 6.57}, "highest_hop": 1, "migration_barrier_eV": {"r²SCAN": 1.15, "PBEsol": 1.15, "RPBE": 1.06}}}, {"defect": "Pd as an interstitial, or on a site beside an interstitial Cu atom", "searched": {"PET-MAD": {"starts": 179, "forms": 48, "paths": 453}, "r²SCAN": {"forms": 17, "paths": 12, "further_tops_looked_at": 8}}, "forms": [{"form": "A", "Pd": {"height_A": -2.64, "neighbours_A": {"Cu": [2.47, 2.54, 2.56, 2.58, 2.58, 2.61, 2.63, 2.63, 2.65, 2.66, 2.68, 2.93]}, "next_atom_beyond_those_A": 3.34, "Voronoi_volume_A3": 12.9, "from_the_nearest_Cu_site_A": 0.1, "Bader_charge_e": -0.36}, "Cu_atom_farthest_off_a_site": {"height_A": -1.19, "neighbours_A": {"N": [1.96], "Cu": [2.29, 2.31, 2.41, 2.64], "Si": [2.47]}, "next_atom_beyond_those_A": 2.69, "Voronoi_volume_A3": 12.6, "from_the_nearest_Cu_site_A": 2.02}, "Pd_to_that_A": 2.93, "host_atoms_well_off_their_sites": 1, "over_the_lowest_form_eV": {"r²SCAN": 0.0}}, {"form": "B", "Pd": {"height_A": -0.73, "neighbours_A": {"N": [2.21], "Si": [2.45], "Cu": [2.5, 2.57, 2.57, 2.66, 2.69, 2.74, 2.8]}, "next_atom_beyond_those_A": 2.95, "Voronoi_volume_A3": 13.6, "from_the_nearest_Cu_site_A": 0.22, "Bader_charge_e": -0.24}, "Cu_atom_farthest_off_a_site": {"height_A": -1.17, "neighbours_A": {"N": [1.95], "Cu": [2.31, 2.34, 2.34]}, "next_atom_beyond_those_A": 2.61, "Voronoi_volume_A3": 12.7, "from_the_nearest_Cu_site_A": 2.13}, "Pd_to_that_A": 2.74, "host_atoms_well_off_their_sites": 1, "over_the_lowest_form_eV": {"r²SCAN": 0.05}}, {"form": "C", "Pd": {"height_A": -0.72, "neighbours_A": {"N": [2.18], "Si": [2.36], "Cu": [2.47, 2.54, 2.56, 2.59, 2.62, 2.67, 2.68]}, "next_atom_beyond_those_A": 2.93, "Voronoi_volume_A3": 12.9, "from_the_nearest_Cu_site_A": 0.16, "Bader_charge_e": -0.4}, "Cu_atom_farthest_off_a_site": {"height_A": -1.21, "neighbours_A": {"N": [1.98], "Cu": [2.24, 2.31], "Si": [2.34]}, "next_atom_beyond_those_A": 2.58, "Voronoi_volume_A3": 12.5, "from_the_nearest_Cu_site_A": 1.88}, "Pd_to_that_A": 2.93, "host_atoms_well_off_their_sites": 1, "over_the_lowest_form_eV": {"r²SCAN": 0.06}}, {"form": "D", "Pd": {"height_A": -0.71, "neighbours_A": {"N": [2.18], "Si": [2.37], "Cu": [2.49, 2.53, 2.55, 2.55, 2.6, 2.66, 2.72]}, "next_atom_beyond_those_A": 3.03, "Voronoi_volume_A3": 13.1, "from_the_nearest_Cu_site_A": 0.07, "Bader_charge_e": -0.4}, "Cu_atom_farthest_off_a_site": {"height_A": -1.21, "neighbours_A": {"N": [2.02], "Cu": [2.25, 2.3, 2.5, 2.58, 2.65], "Si": [2.26]}, "next_atom_beyond_those_A": 2.67, "Voronoi_volume_A3": 12.1, "from_the_nearest_Cu_site_A": 1.87}, "Pd_to_that_A": 3.46, "host_atoms_well_off_their_sites": 1, "over_the_lowest_form_eV": {"r²SCAN": 0.1}}, {"form": "E", "Pd": {"height_A": -1.2, "neighbours_A": {"N": [2.19], "Si": [2.26], "Cu": [2.32, 2.42, 2.55, 2.61, 2.72, 2.72]}, "next_atom_beyond_those_A": 2.81, "Voronoi_volume_A3": 13.1, "from_the_nearest_Cu_site_A": 1.81, "Bader_charge_e": -0.44}, "over_the_lowest_form_eV": {"r²SCAN": 0.59}}], "lowest_form_over_the_lowest_state_of_Pd_here_eV": {"r²SCAN": 0.46, "PBEsol": 0.39, "RPBE": 0.25}, "main_hops": [{"hop": 1, "between_forms": ["one that isn't listed", "C"], "atoms_that_move_A": [["Cu", 3.62], ["Cu", 2.99]], "Cu_at_the_top": {"height_A": -1.12, "neighbours_A": {"N": [1.98], "Cu": [2.22, 2.28, 2.31, 2.39, 2.42], "Pd": [2.38], "Si": [2.39]}, "next_atom_beyond_those_A": 3.14, "Voronoi_volume_A3": 11.0, "Bader_charge_e": 0.16}, "top_over_the_lowest_form_eV": {"r²SCAN": 1.93}}, {"hop": 2, "between_forms": ["D", "E"], "atoms_that_move_A": [["Cu", 3.45], ["Pd", 2.82]], "Pd_at_the_top": {"height_A": -1.15, "neighbours_A": {"Si": [2.22], "Cu": [2.33, 2.42, 2.42, 2.46, 2.5, 2.53]}, "next_atom_beyond_those_A": 2.88, "Voronoi_volume_A3": 13.1, "Bader_charge_e": -0.8}, "top_over_its_two_ends_eV": {"r²SCAN": [1.89, 1.4]}, "top_over_the_lowest_form_eV": {"r²SCAN": 1.99}}], "lowest_route_along_[-101]": {"hops_in_a_repeat": 15, "repeat_A": {"[-101]": 3.79, "[1-21]": 6.57}, "highest_hop": 2, "migration_barrier_eV": {"r²SCAN": 1.99, "PBEsol": 2.29, "RPBE": 1.56}}, "lowest_route_along_[1-21]": {"hops_in_a_repeat": 15, "repeat_A": {"[-101]": 3.79, "[1-21]": 6.57}, "highest_hop": 2, "migration_barrier_eV": {"r²SCAN": 1.99, "PBEsol": 2.29, "RPBE": 1.56}}}], "result": {"in the perfect crystal": {"carried_in_r²SCAN_by": "Pd in place of Cu, with one Cu vacancy", "activation_energy_eV": {"r²SCAN": 2.07, "PBEsol": 2.21, "RPBE": 1.82}}, "along [-101]": {"carried_in_r²SCAN_by": "Pd in place of Cu, with one Cu vacancy", "activation_energy_eV": {"r²SCAN": 1.87, "PBEsol": 1.97, "RPBE": 1.65}}, "along [1-21]": {"carried_in_r²SCAN_by": "Pd in place of Cu, with one Cu vacancy", "activation_energy_eV": {"r²SCAN": 1.87, "PBEsol": 1.97, "RPBE": 1.65}}, "segregation_energy_eV_negative_if_bound": {"r²SCAN": -0.14, "PBEsol": -0.12, "RPBE": -0.12}, "easiest_top_over_the_lowest_state_in_the_perfect_crystal_eV": {"r²SCAN": 1.74, "PBEsol": 1.85, "RPBE": 1.53}, "easiest_direction_less_the_perfect_crystal_eV": {"r²SCAN": -0.19, "PBEsol": -0.23, "RPBE": -0.18}, "agreement": "The methods agree on the sign. In r²SCAN, PBEsol and RPBE the activation energy is lower along the interface. They span 0.05 eV, or 22% of the largest.", "with_the_segregation_energy_counted": {"about": "That difference plus the segregation energy is the change in the activation energy of the flux of Pd, while it's dilute and in equilibrium with the perfect crystal. A strongly bound one soon fills its sites, and then gains less.", "easiest_direction_less_the_perfect_crystal_eV": {"r²SCAN": -0.33, "PBEsol": -0.36, "RPBE": -0.29}, "agreement": "The methods agree on the sign. In r²SCAN, PBEsol and RPBE that flux has a lower activation energy along the interface. They span 0.07 eV, or 19% of the largest."}, "log10_rates": {"about": "The common logarithm of (kT/h) exp(−E/kT), per second, with that activation energy as E. The prefactor is assumed, and entropies and correlation are left out, so it may be off by a few powers of ten.", "at_100_C": {"easiest direction": {"r²SCAN": -12.4, "PBEsol": -13.7, "RPBE": -9.4, "spread": 4.3}, "perfect crystal": {"r²SCAN": -15.1, "PBEsol": -17.0, "RPBE": -11.7, "spread": 5.3}}, "at_400_C": {"easiest direction": {"r²SCAN": -0.9, "PBEsol": -1.6, "RPBE": 0.8, "spread": 2.4}, "perfect crystal": {"r²SCAN": -2.4, "PBEsol": -3.4, "RPBE": -0.5, "spread": 2.9}}}}, "structures": {"of": "Pd in place of Cu, with one Cu vacancy, at the interface, relaxed in r²SCAN", "cell_A": [[7.5849, 0.0, 0.0], [-3.7924, 6.5687, 0.0], [0.0, 0.0, 25.8632]], "interface_at_z_A": 12.93, "symbols": "Si Si Si N N N N Si Si Si N N N N Cu Cu Cu Cu Cu Cu Cu Cu Cu Si Si Si N N N N Si Si Si N N N N Si Si Si N N N N Si Si Si N N N N Si Si Si N N N N Si Si Si N N N N Cu Cu Cu Cu Cu Cu Cu Cu Cu Cu Cu Cu Cu Cu Cu Cu Cu Cu Cu Cu Cu Cu Cu Cu Cu Cu Cu Cu Cu Cu Cu Cu Cu Cu Cu Cu Cu Cu Cu Cu Cu Cu Cu Cu Cu Cu Cu Cu Cu Pd", "lowest_form_A": [[0.22, 2.67, 22.4], [1.38, 5.42, 22.4], [-1.58, 5.06, 22.4], [0.01, 4.39, 22.44], [6.22, 1.98, 22.35], [2.78, 4.4, 22.35], [2.4, 0.21, 22.35], [3.6, 3.95, 23.8], [2.38, 1.15, 23.8], [5.42, 1.49, 23.8], [3.8, 2.2, 23.8], [-2.41, 4.61, 23.84], [1.02, 2.18, 23.84], [1.41, 6.37, 23.84], [2.53, 3.04, 25.83], [1.3, 5.21, 25.47], [3.7, 0.68, 25.83], [5.16, 2.87, 25.83], [3.75, 5.14, 25.85], [6.37, 0.77, 25.85], [0.07, 2.86, 25.47], [-1.35, 5.09, 25.47], [1.28, 0.68, 25.85], [0.27, 2.68, 13.64], [1.39, 5.5, 13.59], [-1.61, 5.08, 13.6], [0.01, 4.41, 13.46], [6.31, 2.0, 13.7], [2.75, 4.4, 13.61], [2.48, 0.22, 13.66], [3.6, 3.93, 15.05], [2.46, 1.19, 15.09], [5.43, 1.53, 15.07], [3.84, 2.22, 15.0], [-2.4, 4.63, 15.09], [1.08, 2.24, 15.13], [1.41, 6.37, 15.1], [0.22, 2.68, 16.56], [1.41, 5.42, 16.55], [-1.57, 5.09, 16.55], [0.02, 4.4, 16.52], [6.23, 1.97, 16.56], [2.81, 4.41, 16.53], [2.41, 0.24, 16.55], [3.61, 3.92, 17.99], [2.42, 1.18, 18.0], [5.4, 1.52, 18.0], [3.81, 2.21, 17.99], [-2.39, 4.63, 18.0], [1.02, 2.19, 18.02], [1.42, 6.36, 18.01], [0.21, 2.68, 19.47], [1.4, 5.42, 19.46], [-1.57, 5.08, 19.46], [0.01, 4.39, 19.47], [6.22, 1.97, 19.46], [2.8, 4.41, 19.45], [2.4, 0.23, 19.46], [3.61, 3.92, 20.9], [2.41, 1.17, 20.91], [5.38, 1.51, 20.91], [3.8, 2.2, 20.93], [-2.4, 4.62, 20.92], [1.01, 2.19, 20.93], [1.41, 6.36, 20.92], [3.78, 2.19, 1.99], [2.48, 4.41, 1.97], [1.24, 6.56, 1.95], [-1.24, 2.21, 1.97], [-2.53, 4.37, 1.95], [-0.01, 0.0, 2.01], [1.25, 2.2, 1.95], [-0.01, 4.38, 1.68], [-1.28, 6.52, 1.96], [5.04, 1.45, 4.02], [3.76, 3.65, 4.02], [2.49, 5.83, 4.04], [-0.03, 1.46, 4.04], [-1.28, 3.65, 3.99], [-2.56, 5.82, 4.03], [2.49, 1.44, 4.01], [1.21, 3.65, 3.98], [-0.03, 5.81, 3.98], [-0.05, 2.91, 6.09], [-1.31, 5.09, 6.09], [1.2, 0.71, 6.08], [2.47, 2.91, 6.06], [1.2, 5.09, 6.08], [3.74, 0.71, 6.06], [5.01, 2.91, 6.08], [3.74, 5.1, 6.09], [6.27, 0.72, 6.1], [1.2, 2.16, 8.13], [-0.08, 4.36, 8.16], [2.45, -0.01, 8.14], [3.73, 2.17, 8.12], [2.46, 4.35, 8.13], [4.98, -0.02, 8.12], [6.25, 2.18, 8.18], [-2.6, 4.37, 8.15], [-0.07, -0.02, 8.17], [2.47, 1.47, 10.22], [1.13, 3.59, 10.18], [-0.12, 5.81, 10.18], [4.96, 1.46, 10.22], [3.74, 3.59, 10.19], [-0.06, 1.47, 10.24], [-1.37, 3.64, 10.25], [-2.55, 5.83, 10.22], [2.38, 3.0, 12.22], [6.23, 0.74, 12.28], [4.07, 5.0, 12.23], [1.19, 0.84, 12.26], [3.81, 0.64, 12.24], [2.41, 5.78, 10.34]], "top_of_the_easiest_route_A": [[0.22, 2.67, 22.4], [1.38, 5.42, 22.4], [-1.58, 5.06, 22.4], [0.01, 4.39, 22.44], [6.22, 1.98, 22.35], [2.78, 4.4, 22.35], [2.4, 0.21, 22.35], [3.6, 3.95, 23.8], [2.38, 1.15, 23.8], [5.42, 1.49, 23.8], [3.8, 2.2, 23.8], [-2.41, 4.61, 23.84], [1.02, 2.18, 23.84], [1.41, 6.37, 23.84], [2.53, 3.04, 25.83], [1.3, 5.21, 25.47], [3.7, 0.68, 25.83], [5.16, 2.87, 25.83], [3.75, 5.14, 25.85], [6.37, 0.77, 25.85], [0.07, 2.86, 25.47], [-1.35, 5.09, 25.47], [1.28, 0.68, 25.85], [0.23, 2.69, 13.61], [1.32, 5.52, 13.62], [-1.67, 5.05, 13.61], [-0.04, 4.43, 13.5], [6.17, 2.13, 13.68], [2.67, 4.43, 13.64], [2.36, 0.19, 13.64], [3.53, 3.95, 15.07], [2.36, 1.17, 15.07], [5.34, 1.57, 15.09], [3.74, 2.23, 14.99], [-2.46, 4.63, 15.11], [0.98, 2.21, 15.11], [1.37, 6.42, 15.13], [0.16, 2.7, 16.55], [1.36, 5.44, 16.56], [-1.62, 5.1, 16.55], [-0.03, 4.41, 16.52], [6.16, 2.0, 16.56], [2.75, 4.42, 16.55], [2.36, 0.25, 16.54], [3.57, 3.93, 18.0], [2.38, 1.18, 18.0], [5.35, 1.53, 18.01], [3.77, 2.21, 17.99], [-2.43, 4.64, 18.01], [0.98, 2.2, 18.0], [1.39, 6.38, 18.02], [0.19, 2.68, 19.47], [1.37, 5.43, 19.47], [-1.6, 5.08, 19.46], [-0.01, 4.4, 19.47], [6.19, 1.98, 19.46], [2.78, 4.41, 19.46], [2.37, 0.24, 19.45], [3.6, 3.92, 20.9], [2.4, 1.17, 20.91], [5.37, 1.51, 20.91], [3.79, 2.2, 20.93], [-2.41, 4.62, 20.92], [1.0, 2.19, 20.92], [1.4, 6.36, 20.93], [3.84, 2.17, 1.98], [2.54, 4.39, 1.98], [1.29, 6.54, 1.95], [-1.18, 2.2, 1.97], [-2.47, 4.36, 1.94], [0.04, -0.01, 2.01], [1.31, 2.19, 1.96], [0.04, 4.36, 1.68], [-1.23, 6.5, 1.96], [5.14, 1.42, 4.02], [3.87, 3.61, 4.0], [2.59, 5.8, 4.03], [0.08, 1.44, 4.03], [-1.18, 3.63, 4.0], [-2.45, 5.79, 4.02], [2.61, 1.42, 4.0], [1.32, 3.62, 4.01], [0.07, 5.78, 4.0], [0.09, 2.88, 6.1], [-1.17, 5.06, 6.12], [1.41, 0.7, 6.02], [2.62, 2.87, 6.07], [1.35, 5.06, 6.11], [3.9, 0.68, 6.1], [5.16, 2.86, 6.08], [3.9, 5.01, 6.03], [6.43, 0.68, 6.06], [1.36, 2.09, 8.13], [0.13, 4.32, 8.2], [2.7, -0.08, 8.24], [3.87, 2.15, 8.15], [2.65, 4.35, 8.17], [5.24, -0.04, 8.18], [6.44, 2.07, 8.16], [-2.38, 4.28, 8.2], [0.25, -0.14, 7.92], [2.52, 1.39, 10.22], [1.39, 3.5, 10.15], [0.43, 5.74, 10.27], [4.95, 1.52, 10.26], [3.87, 3.71, 10.24], [-1.02, 3.38, 10.21], [-2.04, 5.57, 10.47], [2.46, 2.98, 12.26], [6.13, 0.69, 12.34], [5.12, 3.1, 12.26], [3.85, 5.22, 12.23], [1.1, 0.94, 12.18], [3.7, 0.63, 12.24], [3.34, 6.84, 10.15]]}, "notes_on_the_results": {"doubts": ["For Pd as an interstitial, or on a site beside an interstitial Cu atom, at the interface: its highest hop along [-101] moves 2 atoms at once, by 6.3 Å in all, in a cell only 7.6 Å wide, so its barrier may depend on that width.", "For Pd as an interstitial, or on a site beside an interstitial Cu atom, at the interface: its highest hop along [1-21] moves 2 atoms at once, by 6.3 Å in all, in a cell only 7.6 Å wide, so its barrier may depend on that width."]}, "run_times": ["search for forms and paths on the learned potential PET-MAD, 22 runs (107 to 117 atoms): 1 to 4,101 s each on 8 vCPUs (AMD EPYC, AMD EPYC 9755, Intel Xeon).", "search for forms and paths on the learned potential PET-MAD, 3 runs (115 to 117 atoms): 45 to 3,924 s each on 16 vCPUs (AMD EPYC, AMD EPYC 9755).", "force constants on the learned potential PET-MAD, from which DFT's optimiser starts, 18 runs (115 to 117 atoms): 37 to 383 s each on 8 vCPUs (AMD EPYC, AMD EPYC 9755, Intel Xeon).", "r²SCAN relaxations of forms, paths and saddles in the DFT code, 23 runs (115 to 117 atoms): 10 to 194 s each on one H100.", "r²SCAN single point, with a search for lower electronic states, in the DFT code, 21 runs (107 to 117 atoms): 31 to 42 s each on one H100.", "PBEsol stresses of the perfect crystal, for its lattice, in the DFT code (1 atoms): 4 s on 16 vCPUs (AMD EPYC).", "PBEsol single point, with a search for lower electronic states, in the DFT code, 14 runs (107 to 117 atoms): 20 to 32 s each on one H100.", "RPBE stresses of the perfect crystal, for its lattice, in the DFT code (1 atoms): 5 s on 16 vCPUs (AMD EPYC).", "RPBE single point, with a search for lower electronic states, in the DFT code, 14 runs (107 to 117 atoms): 20 to 32 s each on one H100.", "r²SCAN single point, with a search for lower electronic states, in the DFT code (116 atoms): 39 s on one H200.", "PBEsol single point, with a search for lower electronic states, in the DFT code (116 atoms): 24 s on one H200.", "RPBE single point, with a search for lower electronic states, in the DFT code (116 atoms): 19 s on one H200.", "r²SCAN relaxations of forms, paths and saddles in the DFT code, 8 runs (107 to 108 atoms): 145 to 521 s each on 8 vCPUs (AMD EPYC, AMD EPYC 9755, Intel Xeon)."]}